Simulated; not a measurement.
{"film": "amorphous InGaZnO₄ of low density (5.53 g/cm³)", "defect": "an added N₂ molecule", "series": "N₂ molecules in amorphous InGaZnO₄ of low density (5.53 g/cm³), from site to site", "method": "Plane-wave PAW DFT in our DFT code, at the one k-point (¼, ¼, ¼) and at the film's own fixed lattice. r²SCAN found the structures, with the middle of a smooth cutoff at 330 eV in the searches and then at 540 eV. HSE06, DD-PBE0 and HISS are single points at those structures, at 510 eV. DD-PBE0 has 1/ε∞ = 0.292 of exact exchange, by the film's calculated ε∞, and HISS is a double range-separated hybrid. An even number of electrons was relaxed without spin, and then tested for a lower magnetic state in r²SCAN, but not in the hybrids. \"HSE06, relaxed\" is no single point, but has each structure converged again in HSE06. At each charge DFT relaxed starting structures about the site. Where a first round of those gave a form of the wanted sort, with an even number of electrons, a learned potential proposed more. The lowest form of that sort was taken, which needn't be the lowest in the cell. Where hops were searched, it then settled, step by step, into any lower minimum that it reaches with its charge kept, either over less than 0.2 eV or, if that minimum is no hop away, by a way no higher than its lowest hop. The film wasn't annealed about it. Only whole, neutral N₂ was searched. The first starts lay within about 3.5 Å of the chosen O, and were followed wherever they relaxed to. No dispersion correction was added, which would lower a molecule's energy in the film. Its turning and rattling are treated as harmonic vibrations, which is crude in a wide void. A formation energy counts from the free molecule at rest. The edges are from a 2×2×2 mesh through Γ. Electrons that spread over more than a quarter of the atoms are the band's, and give no value. Atoms' charges and spins, lengths and harmonic wavenumbers are r²SCAN's, the last with all but the defect's own atoms held. A free energy adds the ideal gases, those atoms' modes and an O₂'s spin states, less the chosen O's three modes for each O of the film that those atoms include or replace, and no other change in the film's vibrations or edges. To see whether the glass itself had relaxed, each of r²SCAN's forms was undone and relaxed, which can miss a gain. A form one hop away wasn't, and may include one. It's the end of a hop that was recorded, and others may end lower. In, Ga and Zn count as bonded to O, F or N within 2.65, 2.35 and 2.5 Å, and to Cl within 0.35 more. Two anions are bonded within 2.1 Å, or 2.3 with Cl. A metal's count of O leaves out an added O₂. Its bond to O is broken or made if it passes that length by 0.15 Å on both sides. Coordinates are in Å from the middle of the defect's anions, or from the O that has most of a lone hole, as are a form's distances to the chosen site and to other forms. The film's change leaves out any atom that is added or taken out, with its bonds.", "film's_making": "The film is modelled by 8 cubic, periodic and stoichiometric cells of 168 atoms, with no surface and no hydrogen of their own. A learned potential cooled each from a melt, at 10 K/ps from 1,900 to 700 K, in a swollen box that it then released, which left it less dense, with wider voids. r²SCAN relaxed the cells to zero pressure, though a cube keeps a shear stress of about 1 GPa, and aged them: it put a vacancy (neutral, and +2) or a proton at each O, or a hydride beside each metal atom, relaxed, undid that and relaxed again, and kept any form that was over 0.04 eV lower with no O–O or metal–metal bond. A wider search can still find lower ones. A sputtered or ALD film isn't made so, and its structure may differ.", "known_errors": "At 30 sites of ten such defects in three compositions, r²SCAN's search was repeated with up to twice the starts and other random shakes. Of their 55 forms, 51 kept their energy within 0.05 eV. The other four differed by 0.3 to 0.5 eV (20 to 35% of r²SCAN's mean gap), two each way, so a search can miss a lower form. In cells four times as large, relaxed again in r²SCAN at the lower cutoff and with no new search, 55 formation energies moved by 0.13 eV, and 39 levels by 0.12 (root mean squares; both about 9% of that gap). Those of charged added O, of two holes and of two trapped electrons moved by up to 0.5. At the same structures, 16 r²SCAN levels differed in VASP by 0.04 eV, and 47 formation energies by 0.08 (root mean squares; 3 and 6% of that gap).", "lab_check": "No energy or level of this defect in an amorphous film was compared with a measurement, so those and their trends with composition are unchecked.", "cell": {"atoms": "In24 Ga24 Zn24 O96", "side_Å": 13.16, "film's_density_g/cm³": 5.53}, "site": "cell 4, site 140, an O that was chosen beside its cell's widest void", "cell's_gap_eV": {"r²SCAN": 1.46, "HSE06": 2.6, "DD-PBE0": 3.71, "HISS": 3.5, "HSE06, relaxed": 2.68}, "charges": [{"charge": "0", "starting_structures": "27", "it_is": "an N₂ molecule", "bonds": ["N–N at 1.092 Å"], "its_anions": [{"atom": "N", "its_metals_(and_how_many_O_each_has)": "none", "Bader_charge_e": -0.08}, {"atom": "N", "its_metals_(and_how_many_O_each_has)": "none", "Bader_charge_e": 0.02}], "from_the_chosen_site_Å": 5.36, "film's_change": {"furthest_move": "O by 1.17 Å", "move_over_0.5_Å": "1 O, 1 Zn and 1 Ga", "bonds_broken": "1 Zn–O", "bonds_made": "1 Ga–O"}, "atoms_within_3.5_Å_xyz": "N 0.34 0.34 -0.25; N -0.34 -0.34 0.25; O -0.74 -1.19 -2.46; O 2.93 -0.11 0.98; In 2.87 0.82 -0.87; In 0.07 3.01 0.80; O -1.91 2.32 0.83; Zn -2.31 0.90 1.94; O -0.58 -3.13 -0.11; O 0.64 1.94 2.47; O 2.45 -0.96 -1.92; O -3.09 -0.56 1.01; In -2.14 -2.36 1.22", "its_own_atoms'_wavenumbers_cm⁻¹": [2404, 187, 181, 169, 109, 105], "formation_energy_eV": {"r²SCAN": 0.3, "HSE06": 0.67, "DD-PBE0": 0.64, "HISS": 0.57, "HSE06, relaxed": 0.67}, "to_add_for_a_free_energy_eV": {"against": "1 bar of N₂"}}], "notes": ["At charge 0, the film doesn't go back once the defect is undone, but in r²SCAN stays 0.05 eV over where it began."], "note_on_the_runs": "A run of rough relaxations has up to four, with the time of all and the steps of the longest.", "run_times": ["rough r²SCAN relaxations of a search, in our DFT code, 8 runs (168 to 170 atoms): 107 to 1,444 s each on 4 vCPUs (AMD EPYC, Intel Xeon).", "relaxations with a learned potential, and not DFT (170 atoms): 8 s on one shared H100.", "r²SCAN relaxation and single point, in our DFT code, 3 runs (168 to 170 atoms): 170 to 310 s each on 8 vCPUs (AMD EPYC).", "single points in HSE06, DD-PBE0, HISS, with the search for lower states, in our DFT code (170 atoms): 43 s on one H100.", "HSE06 relaxation and single point, in our DFT code (170 atoms): 30 s on one H100.", "r²SCAN force constants by finite differences, in our DFT code, 2 runs (168 to 170 atoms): 164 to 1,334 s each on 8 vCPUs (AMD EPYC, Intel Xeon).", "the molecule N₂ in each method, with its modes, in our DFT code (2 atoms): 175 s on 8 vCPUs (AMD EPYC).", "rough r²SCAN relaxations of a search, in our DFT code (168 atoms): 70 s on 8 vCPUs (AMD EPYC).", "single points in HSE06, DD-PBE0, HISS, with the search for lower states, in our DFT code (168 atoms): 48 s on one H200.", "HSE06 relaxation and single point, in our DFT code (168 atoms): 26 s on one H200.", "single points in r²SCAN, HSE06, DD-PBE0, HISS, with the search for lower states, in our DFT code (168 atoms): 142 s on one H200.", "single points in HSE06, with the search for lower states, in our DFT code (168 atoms): 42 s on one H200."]}